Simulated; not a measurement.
{"series": "On fluorinated monoclinic ZrO₂(-111), with 18.0 F per nm², one Zr atom takes one py after another", "what_changes": "their number", "about": "These values are gathered from the members' own records, and the series may have further members that aren't given here. A pair of members is compared in the methods that have both. The methods disagree on it if two put it in opposite orders, each by more than any stated margin, and it's otherwise too close to tell if one is within that margin. Signs are counted likewise. A percentage is null where the mean size is within the margin. Agreement between methods doesn't show that they're right.", "quantities": [{"quantity": "the energy to take up the last ligand, in eV", "methods_and_checks": ["A model of a step in thermal atomic layer etching. Materials and reagents are varied systematically, so this pair needn't be a known or workable etch. Each value is the energy of its equation's right side less the left, so a large positive one is a very unfavourable step. What isn't in square brackets is a gas. Each gas is the one written molecule, though some would condense or form dimers, as those of Al and Ga do strongly. Plane-wave PAW DFT, with no zero-point terms. Learned potentials proposed the structures, r²SCAN+rVV10 converged them, and any other method is a single point on those. RPBE has no dispersion term, so can put a state that dispersion binds, as it does a large adsorbed molecule, far too high. This sort of step hasn't been checked against measurements on surfaces. With two or more ligands on the atom, one search alone can miss a far lower form. "], "members": [{"member": "1", "note": "[surface] + pyridine → [Zr with 1 py]. It starts from a rebuilt surface, 0.85 eV below the prepared one in r²SCAN+rVV10, in which the Zr atom has already come out onto the surface, 6.4 Å from its site, and has 6 F as neighbours. An O and an F have also traded sites 8 Å from that atom, which gives 0.2 eV of that gain. With 1 py, 1 of the surface's own O has changed site. That state's energy includes this, on which the methods can differ much. With 1 py, the Zr atom has moved 6.8 Å from its place in the rebuilt surface. py is pyridine. The whole face can rebuild to a lower form. Its own record lists a doubt.", "r²SCAN+rVV10": -1.97, "HSE06-D3(BJ)": -1.98, "rev-vdW-DF2": -1.68, "RPBE": -0.11, "ωB97M-V": -2.1}, {"member": "2", "note": "[Zr with 1 py] + pyridine → [Zr with 2 py]. It starts from a rebuilt surface, 0.85 eV below the prepared one in r²SCAN+rVV10, in which the Zr atom has already come out onto the surface, 6.4 Å from its site, and has 6 F as neighbours. An O and an F have also traded sites 8 Å from that atom, which gives 0.2 eV of that gain. With 1 py, 1 of the surface's own O has changed site. That state's energy includes this, on which the methods can differ much. With 1 py, the Zr atom has moved 6.8 Å from its place in the rebuilt surface. With 2 py, 1 of the surface's own O has changed site. That state's energy includes this, on which the methods can differ much. py is pyridine. The whole face can rebuild to a lower form. Its own record lists a doubt.", "r²SCAN+rVV10": -1.49, "HSE06-D3(BJ)": -1.57, "rev-vdW-DF2": -1.3, "RPBE": -0.34, "ωB97M-V": -1.46}], "agreement": {"margin": 0.03, "all methods but RPBE": {"on_each_member's_sign": {"agree": 2, "disagree": 0}, "on_each_pair's_order": {"agree": 1, "disagree": 0}}, "all methods": {"on_each_member's_sign": {"agree": 2, "disagree": 0}, "on_each_pair's_order": {"agree": 0, "disagree": 1}}, "HSE06-D3(BJ) against r²SCAN+rVV10": {"on_each_member's_sign": {"agree": 2, "disagree": 0}, "on_each_pair's_order": {"agree": 1, "disagree": 0}, "mean_difference": -0.045, "mean_absolute_difference_as_percent_of_the_mean_size": 2.6, "mean_absolute_difference_in_changes_between_members_as_percent_of_their_mean_size": 14.6}, "rev-vdW-DF2 against r²SCAN+rVV10": {"on_each_member's_sign": {"agree": 2, "disagree": 0}, "on_each_pair's_order": {"agree": 1, "disagree": 0}, "mean_difference": 0.24, "mean_absolute_difference_as_percent_of_the_mean_size": 13.9, "mean_absolute_difference_in_changes_between_members_as_percent_of_their_mean_size": 20.8}, "ωB97M-V against r²SCAN+rVV10": {"on_each_member's_sign": {"agree": 2, "disagree": 0}, "on_each_pair's_order": {"agree": 1, "disagree": 0}, "mean_difference": -0.05, "mean_absolute_difference_as_percent_of_the_mean_size": 4.6, "mean_absolute_difference_in_changes_between_members_as_percent_of_their_mean_size": 33.3}, "RPBE against r²SCAN+rVV10": {"on_each_member's_sign": {"agree": 2, "disagree": 0}, "on_each_pair's_order": {"agree": 0, "disagree": 1}, "mean_difference": 1.5, "mean_absolute_difference_as_percent_of_the_mean_size": 87.0, "mean_absolute_difference_in_changes_between_members_as_percent_of_their_mean_size": 147.9}}}, {"quantity": "the energy for the atom to leave with its ligands, in eV", "methods_and_checks": ["A model of a step in thermal atomic layer etching. Materials and reagents are varied systematically, so this pair needn't be a known or workable etch. Each value is the energy of its equation's right side less the left, so a large positive one is a very unfavourable step. What isn't in square brackets is a gas. Each gas is the one written molecule, though some would condense or form dimers, as those of Al and Ga do strongly. Plane-wave PAW DFT, with no zero-point terms. Learned potentials proposed the structures, r²SCAN+rVV10 converged them, and any other method is a single point on those. RPBE has no dispersion term, so can put a state that dispersion binds, as it does a large adsorbed molecule, far too high. This sort of step hasn't been checked against measurements on surfaces. With two or more ligands on the atom, one search alone can miss a far lower form. "], "members": [{"member": "1", "note": "[Zr with 1 py] → [vacancy] + ZrF₄(py). It starts from a rebuilt surface, 0.85 eV below the prepared one in r²SCAN+rVV10, in which the Zr atom has already come out onto the surface, 6.4 Å from its site, and has 6 F as neighbours. An O and an F have also traded sites 8 Å from that atom, which gives 0.2 eV of that gain. With 1 py, 1 of the surface's own O has changed site. That state's energy includes this, on which the methods can differ much. With 1 py, the Zr atom has moved 6.8 Å from its place in the rebuilt surface. The whole face can rebuild to a lower form. Its own record lists a doubt.", "r²SCAN+rVV10": 3.49, "HSE06-D3(BJ)": 3.38, "rev-vdW-DF2": 2.77, "RPBE": 0.36, "ωB97M-V": 3.68}, {"member": "2", "note": "[Zr with 2 py] → [vacancy] + ZrF₄(py)₂. It starts from a rebuilt surface, 0.85 eV below the prepared one in r²SCAN+rVV10, in which the Zr atom has already come out onto the surface, 6.4 Å from its site, and has 6 F as neighbours. An O and an F have also traded sites 8 Å from that atom, which gives 0.2 eV of that gain. With 2 py, 1 of the surface's own O has changed site. That state's energy includes this, on which the methods can differ much. The whole face can rebuild to a lower form. Its own record lists a doubt.", "r²SCAN+rVV10": 3.96, "HSE06-D3(BJ)": 4.01, "rev-vdW-DF2": 3.17, "RPBE": 0.26, "ωB97M-V": 4.1}], "agreement": {"margin": 0.03, "all methods but RPBE": {"on_each_member's_sign": {"agree": 2, "disagree": 0}, "on_each_pair's_order": {"agree": 1, "disagree": 0}}, "all methods": {"on_each_member's_sign": {"agree": 2, "disagree": 0}, "on_each_pair's_order": {"agree": 0, "disagree": 1}}, "HSE06-D3(BJ) against r²SCAN+rVV10": {"on_each_member's_sign": {"agree": 2, "disagree": 0}, "on_each_pair's_order": {"agree": 1, "disagree": 0}, "mean_difference": -0.03, "mean_absolute_difference_as_percent_of_the_mean_size": 2.1, "mean_absolute_difference_in_changes_between_members_as_percent_of_their_mean_size": 34.0}, "rev-vdW-DF2 against r²SCAN+rVV10": {"on_each_member's_sign": {"agree": 2, "disagree": 0}, "on_each_pair's_order": {"agree": 1, "disagree": 0}, "mean_difference": -0.755, "mean_absolute_difference_as_percent_of_the_mean_size": 20.3, "mean_absolute_difference_in_changes_between_members_as_percent_of_their_mean_size": 14.9}, "ωB97M-V against r²SCAN+rVV10": {"on_each_member's_sign": {"agree": 2, "disagree": 0}, "on_each_pair's_order": {"agree": 1, "disagree": 0}, "mean_difference": 0.165, "mean_absolute_difference_as_percent_of_the_mean_size": 4.4, "mean_absolute_difference_in_changes_between_members_as_percent_of_their_mean_size": 10.6}, "RPBE against r²SCAN+rVV10": {"on_each_member's_sign": {"agree": 2, "disagree": 0}, "on_each_pair's_order": {"agree": 0, "disagree": 1}, "mean_difference": -3.42, "mean_absolute_difference_as_percent_of_the_mean_size": 91.7, "mean_absolute_difference_in_changes_between_members_as_percent_of_their_mean_size": 121.3}}}, {"quantity": "the energy of the whole removal from this site, in eV", "methods_and_checks": ["A model of a step in thermal atomic layer etching. Materials and reagents are varied systematically, so this pair needn't be a known or workable etch. Each value is the energy of its equation's right side less the left, so a large positive one is a very unfavourable step. What isn't in square brackets is a gas. Each gas is the one written molecule, though some would condense or form dimers, as those of Al and Ga do strongly. Plane-wave PAW DFT, with no zero-point terms. Learned potentials proposed the structures, r²SCAN+rVV10 converged them, and any other method is a single point on those. RPBE has no dispersion term, so can put a state that dispersion binds, as it does a large adsorbed molecule, far too high. This sort of step hasn't been checked against measurements on surfaces. With two or more ligands on the atom, one search alone can miss a far lower form. "], "members": [{"member": "1", "note": "[surface] + pyridine → [vacancy] + ZrF₄(py). It starts from a rebuilt surface, 0.85 eV below the prepared one in r²SCAN+rVV10, in which the Zr atom has already come out onto the surface, 6.4 Å from its site, and has 6 F as neighbours. An O and an F have also traded sites 8 Å from that atom, which gives 0.2 eV of that gain. The whole face can rebuild to a lower form. Its own record lists a doubt.", "r²SCAN+rVV10": 1.53, "HSE06-D3(BJ)": 1.4, "rev-vdW-DF2": 1.09, "RPBE": 0.25, "ωB97M-V": 1.58}, {"member": "2", "note": "[surface] + 2 pyridine → [vacancy] + ZrF₄(py)₂. It starts from a rebuilt surface, 0.85 eV below the prepared one in r²SCAN+rVV10, in which the Zr atom has already come out onto the surface, 6.4 Å from its site, and has 6 F as neighbours. An O and an F have also traded sites 8 Å from that atom, which gives 0.2 eV of that gain. The whole face can rebuild to a lower form. Its own record lists a doubt.", "r²SCAN+rVV10": 0.51, "HSE06-D3(BJ)": 0.45, "rev-vdW-DF2": 0.19, "RPBE": -0.19, "ωB97M-V": 0.54}], "agreement": {"margin": 0.03, "all methods but RPBE": {"on_each_member's_sign": {"agree": 2, "disagree": 0}, "on_each_pair's_order": {"agree": 1, "disagree": 0}}, "all methods": {"on_each_member's_sign": {"agree": 1, "disagree": 1}, "on_each_pair's_order": {"agree": 1, "disagree": 0}}, "HSE06-D3(BJ) against r²SCAN+rVV10": {"on_each_member's_sign": {"agree": 2, "disagree": 0}, "on_each_pair's_order": {"agree": 1, "disagree": 0}, "mean_difference": -0.095, "mean_absolute_difference_as_percent_of_the_mean_size": 9.3, "mean_absolute_difference_in_changes_between_members_as_percent_of_their_mean_size": 6.9}, "rev-vdW-DF2 against r²SCAN+rVV10": {"on_each_member's_sign": {"agree": 2, "disagree": 0}, "on_each_pair's_order": {"agree": 1, "disagree": 0}, "mean_difference": -0.38, "mean_absolute_difference_as_percent_of_the_mean_size": 37.3, "mean_absolute_difference_in_changes_between_members_as_percent_of_their_mean_size": 11.8}, "ωB97M-V against r²SCAN+rVV10": {"on_each_member's_sign": {"agree": 2, "disagree": 0}, "on_each_pair's_order": {"agree": 1, "disagree": 0}, "mean_difference": 0.04, "mean_absolute_difference_as_percent_of_the_mean_size": 3.9, "mean_absolute_difference_in_changes_between_members_as_percent_of_their_mean_size": 2.0}, "RPBE against r²SCAN+rVV10": {"on_each_member's_sign": {"agree": 1, "disagree": 1}, "on_each_pair's_order": {"agree": 1, "disagree": 0}, "mean_difference": -0.99, "mean_absolute_difference_as_percent_of_the_mean_size": 97.1, "mean_absolute_difference_in_changes_between_members_as_percent_of_their_mean_size": 56.9}}}]}